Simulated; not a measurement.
{"reaction": "BBr3 + SiCl4 → BBr2Cl + SiBrCl3", "what": "Exchange of ligands in the gas: Br on B changes places with Cl on the Si of SiCl4.", "about": "One reaction of two uncharged molecules in the gas. The first is a precursor for atomic layer or chemical vapour deposition, a fragment of one or the product of its earlier exchanges, and the other a co-reactant, etchant, by-product or radical that it may meet. Such reactions run where doses overlap, and are only analogues of those on a surface. The reaction was listed by rule, so the same pair may react faster in another way, and its molecules may never have been made. Each is taken as a monomer, though some, such as BH3 and many of Al's, dimerise. Formulas show which atoms are joined, and no multiple bonds.", "method": {"program": "PySCF 2.15.1, in Gaussian basis sets with density fitting. Elements beyond Kr have scalar-relativistic core potentials, and lighter ones no relativity.", "search": "The learned potential OrbMol-v2 searched each molecule's shapes, conformers and spins. It sought the path from random guesses with the bonds half made, and by drawing the free molecules together, and followed each saddle down on both sides. Isomers of one complex are taken to interconvert freely.", "structures": "The lowest few forms of each molecule and the lowest path's saddles were relaxed in ωB97X-D3(BJ), in def2-TZVP with def2-SVP on C and H. So were that path's intermediates, and the reactants' complex and the deepest one where the potential binds them by over 34 kJ/mol, in one whole spin. That functional also gave the harmonic vibrations (by finite differences), the dipoles, the Mayer bond orders and the Hirshfeld charges, whose free atoms are spherical, spin-restricted Hartree–Fock ones.", "energies": "Single points on those structures in def2-TZVPD, with no counterpoise correction. ωB97M-V is the main method, and each molecule has the spin that is lowest in it. Open shells are unrestricted, and so is a singlet saddle, pair's complex or molecule with a partly filled d shell, where ωB97X-D3(BJ) finds that lower. Those states were tested for stability only in that functional, from which the others start. The d⁰ molecules of Cr, Ru and Os were tested too, unless a doubt says otherwise, but are taken as open shells only where all four functionals prefer that by 8 kJ/mol or more, since exact exchange favours it. Other singlet molecules are restricted and untested. r²SCAN has no exact exchange, and usually puts barriers too low. Spin–orbit coupling is left out, but for the levels of free O, OH and halogen atoms, which are from separate first-order PBE0 runs in our DFT code.", "CCSD(T)": "On restricted Hartree–Fock orbitals with a frozen core, in def2-TZVPP, plus MP2's change on going to def2-QZVPP. It isn't extrapolated to a complete basis. Transition metals' outer s and p shells, and the d shells of Ga to Br and In to I, are correlated in these valence bases with no counterpoise correction, which overbinds their saddles and complexes (by up to 26 kJ/mol, or 39%, in a few tests in MP2).", "thermal_terms": "Ideal gases at 1 bar, of rigid rotors with unscaled harmonic vibrations, each in one conformer. The entropy of modes under about 100 cm⁻¹ is damped by Grimme's formula. All the methods share these terms.", "rates": "Transition-state theory from the free reactants over each saddle, with Eckart's tunnelling. That is in series with their meeting, as hard spheres 5 Å across, and with the products' parting, by detailed balance with such a meeting (or for a single product, with its falling apart at kT/h). They're forward rates, in the limit of high pressure, with any complex in a steady state. An error of 10 kJ/mol changes one eightfold at 300 °C. The shared entropies' error can be tenfold too, and isn't in the spread."}, "known_errors": ["Against measurements on small molecules, ωB97M-V missed three of our five marks. Its reaction enthalpies are off by 7 kJ/mol on average (8%) in 27 cases with no transition metal, which passed, and by 20 (24%) in 14 with one, which missed. Its 16 rates of abstraction are off threefold on average, which passed. Its 12 other rates are off twentyfold, and their changes between like cases by 106%, which missed. The worst are its only two of transition metals: Ti(NMe2)4 with NH3 is ten million times too slow, for no known reason, and Fe(CO)4 with H2, which changes spin, 20,000 times too fast. Its 20 activation energies are off by 7 kJ/mol (42%), which missed. In that order CCSD(T), which lacks that Ti case, is off by 6%, 16%, elevenfold, eightfold and 21%. Four more cases have no calculated rate. Nearly all the rates are of silanes and germanes, and none is of Mo, W, Ru, Rh or Ir, nor of an exchange between centres, a silylation, an addition to an oxo or a transfer of O.", "In 47 random cases with a rate, most of them small, a separate search from other random starts gave one over ten times higher in 1 (2%), by 300,000 times, and over ten times lower in 2.", "DFT refines only the potential's lowest saddle for a stage, unless that fails. "], "molecules": {"BBr3": {"spin": "singlet", "reacting_bonds": ["B–Br 1.89 Å, order 1.38"], "charges_e": ["B +0.09"], "dipole_D": 0.0, "symmetry_number": 6}, "SiCl4": {"spin": "singlet", "reacting_bonds": ["Si–Cl 2.02 Å, order 1.25"], "charges_e": ["Si +0.34"], "dipole_D": 0.01, "symmetry_number": 12}, "BBr2Cl": {"spin": "singlet", "reacting_bonds": ["B–Cl 1.73 Å, order 1.36"], "charges_e": ["B +0.11"], "dipole_D": 0.04, "symmetry_number": 2}, "SiBrCl3": {"spin": "singlet", "reacting_bonds": ["Si–Br 2.18 Å, order 1.25"], "charges_e": ["Si +0.32"], "dipole_D": 0.09, "symmetry_number": 3}}, "reaction_enthalpy_at_298_K_kJ_mol": {"ωB97M-V": -4.4, "PW6B95-D3(BJ)": -4.6, "PBE0-D3(BJ)": -4.9, "r²SCAN-D4": -3.6, "CCSD(T)": -2.1, "range": "2.8 kJ/mol, of values near zero", "signs": "agree"}, "of_which_zero_point_kJ_mol": 0.1, "reaction_entropy_at_298_K_J_mol_K": 20.7, "ωB97M-V_reaction_free_energy_at_1_bar_kJ_mol": {"100 °C": -12.1, "200 °C": -14.1, "300 °C": -16.1, "400 °C": -18.1}, "paths": [{"whole_spin": "singlet", "tries": 216, "path": "The lowest found. A lower one may exist.", "stages": [{"saddle_between": "the reactants' complex and the products' complex, by descents in DFT", "imaginary_mode_cm-1": "79i", "enthalpy_over_the_free_reactants_at_298_K_kJ_mol": {"ωB97M-V": 130.6, "PW6B95-D3(BJ)": 126.1, "PBE0-D3(BJ)": 119.5, "r²SCAN-D4": 133.1, "CCSD(T)": 137.6, "range": "18.1 kJ/mol, 14% of their mean size", "signs": "agree"}, "of_which_zero_point_kJ_mol": 1.3, "entropy_at_298_K_J_mol_K": -169.3, "parting": ["B–Br 2.07 Å, order 0.88", "Si–Cl 2.32 Å, order 0.69"], "forming": ["B–Cl 1.93 Å, order 0.84", "Si–Br 2.49 Å, order 0.69"], "charge_on_the_first_reactants_atoms_e": -0.09, "structure_Å": "Br 0.00 0.00 0.00; B 0.36 1.57 -1.09; Br -0.66 1.48 -2.89; Br 2.22 2.03 -1.35; Cl -2.79 3.46 -4.00; Si -1.45 3.80 -2.48; Cl -2.60 5.12 -1.40; Cl -0.64 3.08 -0.43; Cl 0.16 4.77 -3.18"}]}], "rates": {"°C": [100, 200, 300, 400], "log10_rate_constant_cm3_per_molecule_and_s": {"ωB97M-V": [-33.6, -29.7, -27.0, -25.2], "PW6B95-D3(BJ)": [-33.0, -29.2, -26.6, -24.8], "PBE0-D3(BJ)": [-32.1, -28.4, -26.0, -24.3], "r²SCAN-D4": [-34.0, -29.9, -27.3, -25.4], "CCSD(T)": [-34.6, -30.4, -27.7, -25.7], "range": [2.5, 2.0, 1.7, 1.4]}, "ωB97M-V_log10_chance_per_collision": [-24.0, -20.0, -17.5, -15.6], "ωB97M-V_limited_at_300_°C_by": "a saddle", "ωB97M-V_tunnelling_factor_at_the_highest_saddle": [1.0, 1.0, 1.0, 1.0]}, "run_times": ["search over shapes, conformers and spins, with the learned potential OrbMol-v2, 4 runs (4 to 5 atoms): 10 to 14 s each on 4 vCPUs (AMD EPYC, Intel Xeon).", "ωB97X-D3(BJ) relaxations and vibrations, and single points in four functionals, in PySCF, 4 runs (4 to 5 atoms): 105 to 165 s each on 8 vCPUs (AMD EPYC).", "search for a reaction's path, with the learned potential OrbMol-v2, 2 runs (9 atoms): 153 to 211 s each on 16 vCPUs (AMD EPYC, Intel Xeon).", "ωB97X-D3(BJ) saddle search and vibrations, and single points in four functionals, in PySCF (9 atoms): 4,550 s on 16 vCPUs (AMD EPYC).", "CCSD(T) in a triple-zeta basis, and MP2 in that and a quadruple-zeta one, in PySCF (9 atoms): 4,374 s on 32 vCPUs (AMD EPYC).", "CCSD(T) in a triple-zeta basis, and MP2 in that and a quadruple-zeta one, in PySCF, 4 runs (4 to 5 atoms): 164 to 267 s each on 8 vCPUs (AMD EPYC)."]}